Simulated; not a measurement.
{"formula": "La6CSe5", "space_group": "C2/m", "property": "Bader charges", "method": {"name": "r²SCAN+rVV10, with Bader's analysis of the density", "program": "our DFT code", "known_error": "In our tests on over 100 crystals, our DFT code's and VASP's mean charges of an element differed by 0.01 e in the median, and by about 0.3 e at most, in perchlorates, where our DFT code's match a calculation with all the electrons."}, "notes": ["A Bader charge is not an oxidation state: in a salt it's usually smaller, and in an alloy it also counts how the atoms share the space.", "Our own script averages the atoms' charges, and gives any maximum of the density on a bond between two like atoms of a non-metal or metalloid to those atoms.", "Electrons between the atoms, as in an electride, count as an atom's unless the density has a maximum there."], "values": {"mean_charges_e": {"La": 1.57, "C": -2.16, "Se": -1.45}, "mean_basin_volumes_Å3": {"La": 23.1, "C": 22.7, "Se": 32.6}}, "structure": {"cell": {"a": 7.361, "b": 12.724, "c": 7.343, "beta": 109.49}, "sites": [["La", "4i", 0.2259, 0, 0.7669], ["La", "8j", 0.2279, 0.1519, 0.2287], ["C", "2a", 0, 0, 0], ["Se", "2d", 0, 0.5, 0.5], ["Se", "4g", 0, 0.3343, 0], ["Se", "4h", 0, 0.1747, 0.5]], "relaxed_in": "r²SCAN+rVV10", "starting_structure": "a guess, made by putting other elements into another crystal's structure, and relaxing or resizing it with learned potentials"}, "ground_state": {"method": "r²SCAN+rVV10", "program": "our DFT code", "energy_above_hull_meV_per_atom": 0, "magnetic_order": "none"}, "run_times": {"this_property": ["Our DFT code, r²SCAN+rVV10 single point with Bader charges (12 atoms, 288 k-points): 33 s on 16 vCPUs (AMD EPYC)."]}}